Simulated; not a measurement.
{"formula": "Ca4PdAg", "space_group": "C2/c", "property": "orbital make-up of the electronic states", "method": {"name": "r²SCAN, with Löwdin's projections of the states", "program": "our DFT code", "known_error": "In our tests on 61 crystals, our DFT code and VASP agreed within 0.05 eV on a centre and 1 point on a share nine times in ten, but another choice of orbitals often changes a share by 10 to 60% of itself, and typically moves a centre by 0.1 eV, or by 0.3 for an early metal's d and 0.7 for a metal's p."}, "notes": ["Our DFT code projects the states on free atoms' orbitals, made orthogonal by Löwdin's method, and our own script averages over energy, so counts and shares are approximate.", "A shell's centre is the mean energy of the middle 80% of its filled states, over all its element's atoms, and its marks are the means around their 10% and 90% points. Its count includes its share of the bonds, so a formally empty shell has one too.", "Energies are from the Fermi level, and states are counted down to −12 eV. A shell may have gaps between its marks, so its centre is a mean and needn't be a level. Weight in a distant band can pull a mark far out, and the centre too.", "Densities of states are of both spins, and are converged to about 5%, except beside narrow peaks and in dips. Those at the Fermi level are averaged over about 0.1 eV, so beside a steep edge they take in its tail.", "The empty d shell of Ca is projected on for the shares, and not for the counts.", "The d shell of Ca is wide enough to take in part of the neighbours' states, so its weight at the Fermi level can be too high."], "caution": "Some of these results are doubtful; see the notes after them.", "values": {"filled_shells": {"Pd 4d": {"electrons_per_atom": 9.7, "centre_eV": -3.06, "lower_mark_eV": -3.4, "upper_mark_eV": -2.6}, "Ag 4d": {"electrons_per_atom": 9.9, "centre_eV": -5.1, "lower_mark_eV": -5.2, "upper_mark_eV": -5.0}}, "states_at_the_fermi_level_per_eV_per_atom": 0.57, "mean_states_per_eV_per_atom_in_ranges_from_the_fermi_level": {"−1.5 to 0 eV": 0.48, "−0.3 to 0 eV": 0.57, "0 to 0.3 eV": 0.63, "0 to 1.5 eV": 0.95}, "shares_at_the_fermi_level_percent": {"Ca 3d": 54, "Pd 4d": 3, "Ag 4d": 1, "the rest": 43}, "states_at_the_fermi_level_per_eV_per_atom_of_its_element": {"Ca 3d": 0.46, "Pd 4d": 0.092, "Ag 4d": 0.023}}, "structure": {"cell": {"a": 9.466, "b": 13.82, "c": 6.685, "beta": 123.76}, "sites": [["Ca", "8f", 0.1218, 0.1764, 0.0951], ["Ca", "8f", 0.2049, 0.4398, 0.2736], ["Pd", "4e", 0, 0.0021, 0.25], ["Ag", "4e", 0, 0.6358, 0.25]], "relaxed_in": "r²SCAN", "starting_structure": "a guess, made by putting other elements into a known structure and scaling its cell"}, "ground_state": {"method": "r²SCAN", "program": "our DFT code", "energy_above_hull_meV_per_atom": 31, "magnetic_order": "none"}, "notes_on_the_results": {"notes": ["Within 1.5 eV of the Fermi level the density of states, per eV and atom and averaged over about 0.1 eV, is highest (1.25) at +1.35 eV. Within 1.5 eV of the Fermi level it is lowest (0.38) at −0.85 eV.", "The rest of the states lies in shells that aren't named, such as most elements' outer s, or in no orbital, as between the atoms. At the Fermi level it is so large that the named shells are a poor description. Most metals' empty p shells aren't projected on, so their neighbours' counts and shares take in part of that weight."]}, "run_times": {"this_property": ["Our DFT code, r²SCAN single point with density of states, 2 runs (12 atoms, 6×6×6 k-mesh, 11×11×11 k-mesh for the density of states): 74 to 79 s each on 16 vCPUs (Intel Xeon).", "Of these, the runs added for the analysis of the shells (methods run: r²SCAN) used 21 vCPU-minutes.", "Of these, the runs added for the analysis of the Fermi level (methods run: r²SCAN) used 20 vCPU-minutes.", "A calculation may also rest on runs that weren't added for it."]}}